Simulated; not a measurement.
{"film": "amorphous In–Ga–Zn oxide (In:Ga:Zn = 2:1:1)", "defect": "an added N₂ molecule", "series": "N₂ molecules in amorphous In–Ga–Zn oxide (In:Ga:Zn = 2:1:1), from site to site", "method": "Plane-wave PAW DFT in our DFT code, at the one k-point (¼, ¼, ¼) and at the film's own fixed lattice. r²SCAN found the structures, with the middle of a smooth cutoff at 330 eV in the searches and then at 540 eV. HSE06, DD-PBE0 and HISS are single points at those structures, at 510 eV. DD-PBE0 has 1/ε∞ = 0.267 of exact exchange, by the film's calculated ε∞, and HISS is a double range-separated hybrid. An even number of electrons was relaxed without spin, and then tested for a lower magnetic state in r²SCAN, but not in the hybrids. \"HSE06, relaxed\" is no single point, but has each structure converged again in HSE06. At each charge DFT relaxed starting structures about the site. Where a first round of those gave a form of the wanted sort, with an even number of electrons, a learned potential proposed more. The lowest form of that sort was taken, which needn't be the lowest in the cell. Where hops were searched, it then settled, step by step, into any lower minimum that it reaches with its charge kept, either over less than 0.2 eV or, if that minimum is no hop away, by a way no higher than its lowest hop. The film wasn't annealed about it. Only whole, neutral N₂ was searched. The first starts lay within about 3.5 Å of the chosen O, and were followed wherever they relaxed to. No dispersion correction was added, which would lower a molecule's energy in the film. Its turning and rattling are treated as harmonic vibrations, which is crude in a wide void. A formation energy counts from the free molecule at rest. The edges are from a 2×2×2 mesh through Γ. Electrons that spread over more than a quarter of the atoms are the band's, and give no value. Atoms' charges and spins, lengths and harmonic wavenumbers are r²SCAN's, the last with all but the defect's own atoms held. A free energy adds the ideal gases, those atoms' modes and an O₂'s spin states, less the chosen O's three modes for each O of the film that those atoms include or replace, and no other change in the film's vibrations or edges. To see whether the glass itself had relaxed, each of r²SCAN's forms was undone and relaxed, which can miss a gain. A form one hop away wasn't, and may include one. It's the end of a hop that was recorded, and others may end lower. In, Ga and Zn count as bonded to O, F or N within 2.65, 2.35 and 2.5 Å, and to Cl within 0.35 more. Two anions are bonded within 2.1 Å, or 2.3 with Cl. A metal's count of O leaves out an added O₂. Its bond to O is broken or made if it passes that length by 0.15 Å on both sides. Coordinates are in Å from the middle of the defect's anions, or from the O that has most of a lone hole, as are a form's distances to the chosen site and to other forms. The film's change leaves out any atom that is added or taken out, with its bonds.", "film's_making": "The film is modelled by 8 cubic, periodic and stoichiometric cells of 171 atoms, with no surface and no hydrogen of their own. A learned potential cooled each from a melt, at 10 K/ps from 1,900 to 700 K, at no pressure. r²SCAN relaxed the cells to zero pressure, though a cube keeps a shear stress of about 1 GPa, and aged them: it put a vacancy (neutral, and +2) or a proton at each O, or a hydride beside each metal atom, relaxed, undid that and relaxed again, and kept any form that was over 0.04 eV lower with no O–O or metal–metal bond. A wider search can still find lower ones. A sputtered or ALD film isn't made so, and its structure may differ.", "known_errors": "At 30 sites of ten such defects in three compositions, r²SCAN's search was repeated with up to twice the starts and other random shakes. Of their 55 forms, 51 kept their energy within 0.05 eV. The other four differed by 0.3 to 0.5 eV (20 to 35% of r²SCAN's mean gap), two each way, so a search can miss a lower form. In cells four times as large, relaxed again in r²SCAN at the lower cutoff and with no new search, 55 formation energies moved by 0.13 eV, and 39 levels by 0.12 (root mean squares; both about 9% of that gap). Those of charged added O, of two holes and of two trapped electrons moved by up to 0.5. At the same structures, 16 r²SCAN levels differed in VASP by 0.04 eV, and 47 formation energies by 0.08 (root mean squares; 3 and 6% of that gap).", "lab_check": "No energy or level of this defect in an amorphous film was compared with a measurement, so those and their trends with composition are unchecked.", "cell": {"atoms": "In36 Ga18 Zn18 O99", "side_Å": 13.0, "film's_density_g/cm³": 6.1}, "site": "cell 6, site 132, an O that was chosen beside its cell's widest void", "cell's_gap_eV": {"r²SCAN": 1.04, "HSE06": 2.12, "DD-PBE0": 2.97, "HISS": 3.05, "HSE06, relaxed": 2.19}, "charges": [{"charge": "0", "starting_structures": "27", "it_is": "an N₂ molecule", "bonds": ["N–N at 1.097 Å"], "its_anions": [{"atom": "N", "its_metals_(and_how_many_O_each_has)": "In at 2.43 Å (5 O)", "Bader_charge_e": -0.1}, {"atom": "N", "its_metals_(and_how_many_O_each_has)": "none", "Bader_charge_e": -0.03}], "from_the_chosen_site_Å": 2.34, "film's_change": {"furthest_move": "O by 0.57 Å", "move_over_0.5_Å": "1 O"}, "atoms_within_3.5_Å_xyz": "N -0.53 -0.12 0.10; N 0.53 0.12 -0.10; O 0.14 2.22 -1.32; O 1.48 -2.24 -0.19; O -1.26 0.48 2.39; In -0.89 0.77 -2.56; In -1.67 -1.46 1.77; O 2.04 0.66 2.00; O -2.36 -0.67 -1.68; O 0.99 -0.43 -2.79; Ga 2.38 -1.16 -1.44; O 0.39 -1.70 2.55; Ga 0.47 0.89 2.94; In 2.34 -1.50 1.66; O -1.71 -2.93 0.37", "its_own_atoms'_wavenumbers_cm⁻¹": [2345, 356, 287, 209, 183, 139], "formation_energy_eV": {"r²SCAN": 1.79, "HSE06": 2.13, "DD-PBE0": 2.09, "HISS": 1.92, "HSE06, relaxed": 2.14}, "to_add_for_a_free_energy_eV": {"against": "1 bar of N₂", "100 °C": 0.63}}], "note_on_the_runs": "A run of rough relaxations has up to four, with the time of all and the steps of the longest.", "run_times": ["rough r²SCAN relaxations of a search, in our DFT code, 8 runs (171 to 173 atoms): 78 to 1,563 s each on 4 vCPUs (AMD EPYC, Intel Xeon).", "relaxations with a learned potential, and not DFT (173 atoms): 8 s on one shared H100.", "r²SCAN relaxation and single point, in our DFT code, 2 runs (171 to 173 atoms): 341 to 423 s each on 8 vCPUs (AMD EPYC, Intel Xeon).", "single points in HSE06, DD-PBE0, HISS, with the search for lower states, in our DFT code (173 atoms): 51 s on one H100.", "HSE06 relaxation and single point, in our DFT code (173 atoms): 34 s on one H100.", "r²SCAN force constants by finite differences, in our DFT code, 2 runs (171 to 173 atoms): 355 to 553 s each on 8 vCPUs (Intel Xeon).", "the molecule N₂ in each method, with its modes, in our DFT code (2 atoms): 489 s on 8 vCPUs (Intel Xeon).", "rough r²SCAN relaxations of a search, in our DFT code (171 atoms): 40 s on 8 vCPUs (AMD EPYC).", "single points in HSE06, DD-PBE0, HISS, with the search for lower states, in our DFT code (171 atoms): 41 s on one H200.", "HSE06 relaxation and single point, in our DFT code (171 atoms): 22 s on one H200.", "single points in r²SCAN, HSE06, DD-PBE0, HISS, with the search for lower states, in our DFT code (171 atoms): 135 s on one H200.", "single points in HSE06, with the search for lower states, in our DFT code (171 atoms): 36 s on one H200."]}